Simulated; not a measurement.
{"reaction": "Rh(hfac)(CO)2 + CH3CH(CH3)OH → Rh(CH3CH(CH3)O)(CO)2 + Hhfac", "what": "Protolysis in the gas: the CH3CH(CH3)O of CH3CH(CH3)OH takes the place of hfac on Rh, and that leaves with its H.", "abbreviations": {"Hhfac": "hexafluoroacetylacetone (enol), C5H2O2F6", "hfac": "hexafluoroacetylacetonate, C5HO2F6", "CH3CH(CH3)O": "isopropoxide"}, "about": "One reaction of two uncharged molecules in the gas. The first is a precursor for atomic layer or chemical vapour deposition, a fragment of one or the product of its earlier exchanges, and the other a co-reactant, etchant, by-product or radical that it may meet. Such reactions run where doses overlap, and are only analogues of those on a surface. The reaction was listed by rule, so the same pair may react faster in another way, and its molecules may never have been made. Each is taken as a monomer, though some, such as BH3 and many of Al's, dimerise. Formulas show which atoms are joined, and no multiple bonds.", "method": {"program": "PySCF 2.15.1, in Gaussian basis sets with density fitting. Elements beyond Kr have scalar-relativistic core potentials, and lighter ones no relativity.", "search": "The learned potential OrbMol-v2 searched each molecule's shapes, conformers and spins. It sought the path from random guesses with the bonds half made, and by drawing the free molecules together, and followed each saddle down on both sides. Isomers of one complex are taken to interconvert freely.", "structures": "The lowest few forms of each molecule and the lowest path's saddles were relaxed in ωB97X-D3(BJ), in def2-TZVP with def2-SVP on C and H. So were that path's intermediates, and the reactants' complex and the deepest one where the potential binds them by over 34 kJ/mol, in one whole spin. That functional also gave the harmonic vibrations (by finite differences), the dipoles, the Mayer bond orders and the Hirshfeld charges, whose free atoms are spherical, spin-restricted Hartree–Fock ones.", "energies": "Single points on those structures in def2-TZVPD, with no counterpoise correction. ωB97M-V is the main method, and each molecule has the spin that is lowest in it. Open shells are unrestricted, and so is a singlet saddle, pair's complex or molecule with a partly filled d shell, where ωB97X-D3(BJ) finds that lower. Those states were tested for stability only in that functional, from which the others start. The d⁰ molecules of Cr, Ru and Os were tested too, unless a doubt says otherwise, but are taken as open shells only where all four functionals prefer that by 8 kJ/mol or more, since exact exchange favours it. Other singlet molecules are restricted and untested. r²SCAN has no exact exchange, and usually puts barriers too low. Spin–orbit coupling is left out, but for the levels of free O, OH and halogen atoms, which are from separate first-order PBE0 runs in our DFT code.", "thermal_terms": "Ideal gases at 1 bar, of rigid rotors with unscaled harmonic vibrations, each in one conformer. The entropy of modes under about 100 cm⁻¹ is damped by Grimme's formula. All the methods share these terms.", "rates": "Transition-state theory from the free reactants over each saddle, with Eckart's tunnelling. That is in series with their meeting, as hard spheres 5 Å across, and with the products' parting, by detailed balance with such a meeting (or for a single product, with its falling apart at kT/h). They're forward rates, in the limit of high pressure, with any complex in a steady state. An error of 10 kJ/mol changes one eightfold at 300 °C. The shared entropies' error can be tenfold too, and isn't in the spread."}, "known_errors": ["Against measurements on small molecules, ωB97M-V missed three of our five marks. Its reaction enthalpies are off by 7 kJ/mol on average (8%) in 27 cases with no transition metal, which passed, and by 20 (24%) in 14 with one, which missed. Its 16 rates of abstraction are off threefold on average, which passed. Its 12 other rates are off twentyfold, and their changes between like cases by 106%, which missed. The worst are its only two of transition metals: Ti(NMe2)4 with NH3 is ten million times too slow, for no known reason, and Fe(CO)4 with H2, which changes spin, 20,000 times too fast. Its 20 activation energies are off by 7 kJ/mol (42%), which missed. In that order CCSD(T), which lacks that Ti case, is off by 6%, 16%, elevenfold, eightfold and 21%. Four more cases have no calculated rate. Nearly all the rates are of silanes and germanes, and none is of Mo, W, Ru, Rh or Ir, nor of an exchange between centres, a silylation, an addition to an oxo or a transfer of O.", "In 47 random cases with a rate, most of them small, a separate search from other random starts gave one over ten times higher in 1 (2%), by 300,000 times, and over ten times lower in 2.", "DFT refines only the potential's lowest saddle for a stage, unless that fails. "], "molecules": {"Rh(hfac)(CO)2": {"spin": "singlet", "reacting_bonds": ["Rh–O 2.05 Å, order 0.37; summed over that group's 2 donor atoms, 0.74"], "charges_e": ["Rh +0.25"], "dipole_D": 1.22, "symmetry_number": 2}, "CH3CH(CH3)OH": {"spin": "singlet", "reacting_bonds": ["H–O 0.96 Å, order 0.98"], "dipole_D": 1.7, "symmetry_number": 1}, "Rh(CH3CH(CH3)O)(CO)2": {"spin": "singlet", "reacting_bonds": ["Rh–O 1.98 Å, order 0.57"], "charges_e": ["Rh +0.20"], "dipole_D": 2.29, "symmetry_number": 1}, "Hhfac": {"spin": "singlet", "reacting_bonds": ["H–O 0.99 Å, order 0.88"], "dipole_D": 0.63, "symmetry_number": 1}}, "reaction_enthalpy_at_298_K_kJ_mol": {"ωB97M-V": 134.4, "PW6B95-D3(BJ)": 130.5, "PBE0-D3(BJ)": 124.7, "r²SCAN-D4": 122.9, "range": "11.5 kJ/mol, 9% of their mean size", "signs": "agree"}, "of_which_zero_point_kJ_mol": -5.2, "reaction_entropy_at_298_K_J_mol_K": 11.1, "ωB97M-V_reaction_free_energy_at_1_bar_kJ_mol": {"100 °C": 130.2, "200 °C": 129.1, "300 °C": 127.9, "400 °C": 126.8}, "paths": [{"whole_spin": "singlet", "tries": 240, "path": "The lowest found. A lower one may exist.", "stages": [{"saddle_between": "the reactants' complex and the products' complex, by descents in DFT", "imaginary_mode_cm-1": "178i", "enthalpy_over_the_free_reactants_at_298_K_kJ_mol": {"ωB97M-V": 130.9, "PW6B95-D3(BJ)": 134.4, "PBE0-D3(BJ)": 133.3, "r²SCAN-D4": 132.7, "range": "3.5 kJ/mol, 3% of their mean size", "signs": "agree"}, "of_which_zero_point_kJ_mol": -4.8, "entropy_at_298_K_J_mol_K": -176.7, "parting": ["Rh–O 2.94 Å, order 0.03", "H–O 1.02 Å, order 0.76"], "forming": ["Rh–O 2.05 Å, order 0.38", "H–O 1.72 Å, order 0.11"], "other_bonds_between_the_two": ["Rh–C 2.40 Å, order 0.18", "Rh–H 1.85 Å, order 0.22"], "charge_on_the_first_reactants_atoms_e": -0.27, "structure_Å": "Rh 0.00 0.00 0.00; C 0.62 -1.61 -0.75; O 0.99 -2.57 -1.22; C -0.23 -0.85 1.64; O -0.38 -1.34 2.65; O -1.22 -0.47 -2.63; C -1.86 -0.74 -3.67; C -2.10 0.08 -4.77; H -2.68 -0.29 -5.61; C -1.59 1.41 -4.79; O -0.92 1.97 -3.92; C -1.92 2.29 -6.03; F -0.80 2.80 -6.56; F -2.57 1.63 -7.01; F -2.71 3.32 -5.65; C -2.45 -2.17 -3.68; F -3.35 -2.31 -2.68; F -1.48 -3.08 -3.46; F -3.07 -2.50 -4.82; C -1.95 2.52 -1.11; H -2.46 3.09 -0.31; H -1.94 3.11 -2.03; H -2.50 1.59 -1.30; C -0.52 2.24 -0.68; H -0.61 1.71 0.38; C 0.34 3.46 -0.41; H 0.41 4.04 -1.34; H 1.35 3.16 -0.10; H -0.11 4.09 0.37; O 0.17 1.34 -1.54; H -0.41 1.01 -2.32"}], "lowest_complexes_found": [{"what": "the products' complex", "enthalpy_over_the_free_reactants_at_298_K_kJ_mol": {"ωB97M-V": 101.0, "PW6B95-D3(BJ)": 103.4, "PBE0-D3(BJ)": 100.1, "r²SCAN-D4": 94.9, "range": "8.5 kJ/mol, 9% of their mean size", "signs": "agree"}, "entropy_at_298_K_J_mol_K": -169.1, "parting": ["Rh–O 3.64 Å, order 0.00", "H–O 3.58 Å, order 0.00"], "forming": ["Rh–O 1.98 Å, order 0.51", "H–O 1.00 Å, order 0.87"], "other_bonds_between_the_two": ["Rh–C 2.31 Å, order 0.20", "Rh–H 1.80 Å, order 0.28", "O–H 1.69 Å, order 0.12"], "charge_on_the_first_reactants_atoms_e": 0.0}]}], "rates": {"°C": [100, 200, 300, 400], "log10_rate_constant_cm3_per_molecule_and_s": {"ωB97M-V": [-34.1, -30.2, -27.6, -25.8], "PW6B95-D3(BJ)": [-34.6, -30.6, -28.0, -26.1], "PBE0-D3(BJ)": [-34.5, -30.5, -27.9, -26.0], "r²SCAN-D4": [-34.4, -30.4, -27.8, -26.0], "range": [0.5, 0.4, 0.4, 0.3]}, "ωB97M-V_log10_chance_per_collision": [-24.6, -20.8, -18.2, -16.5], "ωB97M-V_limited_at_300_°C_by": "a saddle", "ωB97M-V_tunnelling_factor_at_the_highest_saddle": [1.0, 1.0, 1.0, 1.0]}, "doubts": ["Some of these results are doubtful; see the notes after them."], "notes_on_the_results": {"doubts": ["DFT didn't confirm the potential's lowest saddle for a stage of the singlet path, so the one given is from its next, which was up to 39 kJ/mol higher."]}, "run_times": ["search over shapes, conformers and spins, with the learned potential OrbMol-v2, 4 runs (12 to 19 atoms): 19 to 76 s each on 4 vCPUs (AMD EPYC, Intel Xeon).", "ωB97X-D3(BJ) relaxations and vibrations, and single points in four functionals, in PySCF (19 atoms): 2,607 s on 32 vCPUs (Intel Xeon).", "ωB97X-D3(BJ) relaxations and vibrations, and single points in four functionals, in PySCF (12 atoms): 201 s on 4 vCPUs (AMD EPYC).", "ωB97X-D3(BJ) relaxations and vibrations, and single points in four functionals, in PySCF (16 atoms): 924 s on 8 vCPUs (AMD EPYC).", "ωB97X-D3(BJ) relaxations and vibrations, and single points in four functionals, in PySCF (15 atoms): 933 s on 16 vCPUs (Intel Xeon).", "search for a reaction's path, with the learned potential OrbMol-v2, 3 runs (31 atoms): 1,325 to 2,687 s each on 16 vCPUs (AMD EPYC, Intel Xeon).", "ωB97X-D3(BJ) saddle search and vibrations, and single points in four functionals, in PySCF (31 atoms): 26,259 s on 32 vCPUs (AMD EPYC).", "ωB97X-D3(BJ) relaxation of a complex, its vibrations, and single points in four functionals, in PySCF (31 atoms): 16,039 s on 32 vCPUs (AMD EPYC)."]}